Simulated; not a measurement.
{"formula": "Fr2AgBiI6", "space_group": "Fm-3m", "property": "Bader charges", "method": {"name": "r²SCAN+rVV10, with Bader's analysis of the density", "program": "our DFT code", "known_error": "In our tests on over 100 crystals, our DFT code's and VASP's mean charges of an element differed by 0.01 e in the median, and by about 0.3 e at most, in perchlorates, where our DFT code's match a calculation with all the electrons."}, "notes": ["A Bader charge is not an oxidation state: in a salt it's usually smaller, and in an alloy it also counts how the atoms share the space.", "Our own script averages the atoms' charges, and gives any maximum of the density on a bond between two like atoms of a non-metal or metalloid to those atoms.", "The values leave out spin–orbit coupling.", "The remaining notes are on the crystal's structure and ground state.", "Nearly all the compounds of Fr from which the hull is built are copies of like elements' compounds, so a missing competing phase is likelier than usual.", "r²SCAN+rVV10 puts Cu's and Ag's filled d levels too high, so such a compound's gap is typically 1 to 2 eV too narrow, and can close.", "With spin–orbit coupling a gap in r²SCAN+rVV10 is usually too narrow, so it needn't be nearer the real one than the gap without."], "structure": {"cell": {"a": 12.039}, "sites": [["Fr", "8c", 0.25, 0.25, 0.25], ["Ag", "4a", 0, 0, 0], ["Bi", "4b", 0.5, 0.5, 0.5], ["I", "24e", 0.246, 0, 0]], "relaxed_in": "r²SCAN+rVV10", "starting_structure": "a guess, made by putting other elements into another crystal's structure, with its cell estimated from like compounds, by learned potentials and a fit to DFT's volumes"}, "values": {"mean_charges_e": {"Fr": 0.85, "Ag": 0.42, "Bi": 1.15, "I": -0.55}, "mean_basin_volumes_Å3": {"Fr": 47.5, "Ag": 19.8, "Bi": 24.1, "I": 49.5}}, "ground_state": {"method": "r²SCAN+rVV10", "program": "our DFT code", "energy_above_hull_meV_per_atom": 11, "magnetic_order": "none"}, "run_times": {"this_property": ["Our DFT code, r²SCAN+rVV10 single point with Bader charges (10 atoms, 5×5×5 k-mesh): 59 s on 4 vCPUs (Intel Xeon)."]}}